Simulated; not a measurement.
{"material": "amorphous Al₆₅Si₃₅ oxynitride with 12% N", "family": "silicate, aluminate and oxynitride glasses", "design": {"Al": 65, "Mg": 0, "Sr": 0, "La": 0, "Y": 0, "Sc": 0, "Ta": 0, "Ti": 0, "nitrogen": 12}, "nominal_atomic_percent": {"Al": 25.19, "Si": 13.56, "O": 53.89, "N": 7.35}, "method": "One small cell of this glass, which a learned potential quenched from the melt. r²SCAN in the DFT code relaxed the atoms without spin, in a cell whose volume the potential had set, and HSE06 was run on the result. A gap lies between a cell's highest filled and lowest empty levels at Γ, so tail and defect states count. The formation energy is from the elements' crystals and O₂ and N₂ molecules, with no correction. The quench is many orders of magnitude faster than any real melt's, and the glass has no hydrogen or pores, so a deposited film may be denser or lighter. This composition may crystallise, unmix or lose nitrogen when it is really melted.", "check_against_measurements": "None of these values has been checked against measurements.", "atoms_in_the_cell": {"Al": 20, "N": 6, "O": 43, "Si": 11}, "shows_crystalline_order": false, "formation_energy_ev_per_atom": -2.778, "r2scan_gap_ev": 3.927, "hse06_gap_ev": 4.84, "relaxation": {"converged": true, "steps": 6, "energy_change_ev": -0.078, "largest_force_left_ev_per_angstrom": 0.03}, "structure_from_the_learned_potential": {"cubic_cell_side_angstrom": 9.931, "positions_angstrom": {"Al": [[6.34, 2.189, 0.324], [4.299, 9.593, 3.089], [0.308, 2.639, 6.024], [6.644, 2.9, 3.422], [8.777, 0.604, 9.028], [5.651, 1.052, 5.124], [3.242, 2.336, 3.915], [7.532, 5.572, 8.124], [9.037, 8.295, 3.695], [4.547, 6.556, 2.938], [7.19, 2.485, 7.271], [6.876, 8.773, 1.337], [7.233, 6.244, 3.513], [2.246, 4.75, 2.202], [3.671, 3.79, 9.812], [4.775, 7.78, 5.638], [1.745, 1.719, 1.377], [8.692, 0.77, 5.079], [1.948, 8.506, 2.09], [1.742, 9.519, 4.951]], "N": [[5.504, 5.9, 8.741], [6.733, 4.247, 7.156], [5.633, 1.579, 6.816], [2.867, 5.273, 0.54], [4.21, 5.655, 6.199], [1.542, 5.866, 5.46]], "O": [[7.597, 1.979, 9.008], [0.567, 8.24, 6.485], [8.469, 9.282, 7.938], [1.468, 7.548, 0.748], [0.916, 8.548, 3.594], [2.734, 3.404, 5.179], [8.404, 8.904, 5.362], [7.301, 2.14, 1.878], [8.785, 0.202, 3.282], [5.445, 3.792, 0.577], [8.261, 0.018, 0.771], [3.538, 7.983, 2.788], [2.997, 0.597, 4.136], [9.693, 3.904, 4.981], [7.763, 7.739, 2.537], [8.682, 1.875, 6.566], [6.392, 8.195, 9.719], [2.886, 8.198, 5.809], [2.97, 1.162, 7.706], [0.563, 0.905, 9.037], [1.108, 3.021, 7.496], [2.548, 2.964, 2.408], [0.772, 5.236, 2.914], [5.67, 6.193, 1.646], [7.686, 5.222, 9.872], [5.137, 9.365, 4.726], [0.607, 0.976, 5.265], [7.237, 1.663, 4.554], [5.365, 8.104, 7.24], [5.696, 6.898, 4.249], [2.466, 0.187, 1.682], [4.176, 3.562, 8.07], [1.94, 6.66, 8.117], [2.348, 2.547, 9.816], [3.442, 5.293, 3.518], [0.04, 1.913, 1.648], [8.91, 6.48, 4.327], [4.999, 2.263, 3.846], [4.917, 1.542, 9.486], [3.772, 7.787, 9.462], [7.01, 4.546, 3.357], [8.41, 6.761, 7.252], [5.666, 9.796, 2.043]], "Si": [[5.141, 4.822, 7.338], [4.465, 1.79, 7.946], [5.236, 7.648, 8.764], [6.125, 5.318, 0.362], [1.677, 1.877, 8.438], [1.801, 7.137, 6.571], [0.216, 5.342, 4.426], [2.49, 6.769, 9.689], [8.641, 1.114, 1.961], [8.862, 8.231, 6.835], [3.029, 5.007, 5.183]]}}, "structure_relaxed_by_dft": {"cubic_cell_side_angstrom": 9.931, "positions_angstrom": {"Al": [[6.362, 2.224, 0.318], [4.297, 9.588, 3.086], [0.31, 2.649, 6.033], [6.647, 2.893, 3.447], [8.777, 0.615, 9.01], [5.646, 1.033, 5.143], [3.24, 2.336, 3.916], [7.505, 5.587, 8.137], [9.035, 8.283, 3.699], [4.541, 6.549, 2.924], [7.186, 2.502, 7.25], [6.877, 8.759, 1.321], [7.221, 6.235, 3.498], [2.239, 4.746, 2.196], [3.685, 3.789, 9.808], [4.771, 7.769, 5.648], [1.749, 1.706, 1.367], [8.695, 0.767, 5.092], [1.948, 8.508, 2.07], [1.736, 9.514, 4.943]], "N": [[5.507, 5.91, 8.732], [6.731, 4.253, 7.153], [5.641, 1.557, 6.839], [2.883, 5.279, 0.546], [4.214, 5.665, 6.186], [1.54, 5.864, 5.453]], "O": [[7.604, 1.995, 8.998], [0.569, 8.223, 6.497], [8.464, 9.296, 7.918], [1.455, 7.535, 0.742], [0.91, 8.553, 3.579], [2.722, 3.408, 5.171], [8.41, 8.898, 5.364], [7.302, 2.131, 1.89], [8.782, 0.211, 3.289], [5.457, 3.815, 0.577], [8.264, 0.021, 0.764], [3.525, 7.979, 2.793], [2.991, 0.595, 4.133], [9.676, 3.904, 4.989], [7.771, 7.737, 2.533], [8.692, 1.867, 6.576], [6.409, 8.187, 9.699], [2.876, 8.207, 5.807], [2.978, 1.179, 7.719], [0.57, 0.896, 9.034], [1.107, 3.028, 7.502], [2.554, 2.956, 2.397], [0.766, 5.208, 2.918], [5.701, 6.218, 1.653], [7.684, 5.241, 9.881], [5.134, 9.353, 4.724], [0.607, 0.978, 5.262], [7.23, 1.658, 4.583], [5.332, 8.138, 7.249], [5.684, 6.892, 4.234], [2.483, 0.183, 1.669], [4.177, 3.566, 8.066], [1.97, 6.656, 8.114], [2.339, 2.557, 9.816], [3.443, 5.279, 3.513], [0.043, 1.907, 1.654], [8.908, 6.469, 4.318], [4.998, 2.235, 3.842], [4.911, 1.583, 9.511], [3.782, 7.791, 9.507], [7.002, 4.536, 3.373], [8.388, 6.761, 7.24], [5.655, 9.751, 2.032]], "Si": [[5.139, 4.833, 7.342], [4.474, 1.788, 7.959], [5.224, 7.647, 8.766], [6.13, 5.345, 0.361], [1.677, 1.884, 8.44], [1.809, 7.13, 6.57], [0.213, 5.338, 4.427], [2.496, 6.776, 9.691], [8.646, 1.105, 1.952], [8.871, 8.228, 6.842], [3.028, 5.009, 5.183]]}}, "run_times": ["a learned potential's quench at 7 K/ps in LAMMPS, 4 melts to a run, 4 runs (400 atoms): 3,909 to 4,590 s each on 4 vCPUs (AMD EPYC).", "a learned potential's quench of 6 small cells in LAMMPS (80 atoms): 261 s on 4 vCPUs (AMD EPYC).", "r²SCAN relaxation, 6 runs (80 atoms): 17 to 42 s each on 16 vCPUs (AMD EPYC, Intel Xeon).", "r²SCAN single point, 6 runs (80 atoms): 5 to 16 s each on 16 vCPUs (AMD EPYC, Intel Xeon).", "HSE06 single point, 6 runs (80 atoms): 15 to 38 s each on 16 vCPUs (AMD EPYC, Intel Xeon)."]}